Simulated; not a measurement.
{"formula": "CaPdGe2", "space_group": "Immm", "property": "plasma frequency and Fermi velocity", "method": {"name": "r²SCAN", "program": "The DFT code and BoltzTraP2 26.3.1", "known_error": "In our tests on 28 metals, its plasma frequencies missed the measured ones by 13% in the median and were mostly too high, most of all in the magnets Fe and FeSn, at 1.7 and 2.6 times the measured."}, "notes": ["BoltzTraP2 interpolated the bands from 793 irreducible k-points. The sums over the Fermi surface are at 300 K, without spin–orbit coupling. The plasma frequency is Drude's, unscreened. All electrons are taken to have one mean free path λ, which isn't calculated. Correlations that make electrons heavier are left out."], "values": {"plasma_frequency_eV": 3.39, "rms_fermi_velocity_1e5_m_per_s": 5.0, "resistivity_times_mean_free_path_1e-16_ohm_m2": 23.7, "lowest_plasma_frequency_eV": 2.06, "highest_plasma_frequency_eV": 4.75, "resistivity_times_mean_free_path_along_best_axis_1e-16_ohm_m2": 12.7, "resistivity_times_mean_free_path_along_worst_axis_1e-16_ohm_m2": 52.3}, "structure": {"cell": {"a": 4.427, "b": 8.913, "c": 16.048}, "sites": [["Ca", "4g", 0, 0.2401, 0], ["Ca", "4i", 0, 0, 0.2027], ["Pd", "8l", 0, 0.2502, 0.3503], ["Ge", "4i", 0, 0, 0.421], ["Ge", "4j", 0.5, 0, 0.0749], ["Ge", "8l", 0, 0.3526, 0.1937]], "relaxed_in": "r²SCAN", "starting_structure": "a guess, made by putting other elements into another crystal's structure, and relaxing or resizing it with learned potentials"}, "ground_state": {"method": "r²SCAN", "program": "dft", "energy_above_hull_meV_per_atom": 29, "magnetic_order": "none"}, "notes_on_the_results": {"notes": ["The plasma frequency is 4.75 eV along a, 2.78 along c and 2.06 along b, with a root mean square of 3.39. On their own k-mesh, these sums have 0.35 states per eV and atom at the Fermi level.", "The resistivity times λ is 12.7 × 10⁻¹⁶ Ω m² along a, 34.9 along c and 52.3 along b, with a harmonic mean of 23.7."]}, "run_times": {"this_property": ["r²SCAN single point with band energies, 7 runs (16 atoms, 135 k-points): from 18 s (bands at 60 k-points) to 1.7 min (bands at 320 k-points) on 16 vCPUs (Intel Xeon), summing to 7.0 min.", "BoltzTraP2, band interpolation and Boltzmann transport, 4 runs (16 atoms, 8 bands): from 3 s (60 irreducible k-points) to 6 s (793 irreducible k-points) on 4 vCPUs (Intel Xeon), summing to 17 s.", "Together these used 1.9 vCPU-hours."]}}